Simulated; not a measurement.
{"property": "local vibrational modes of a defect", "host": "litharge-type SnO", "formula": "SnO", "defect": "Y on a site of Sn paired with an interstitial H", "symbol": "Y_Sn–H_i", "charge": "0", "space_group_of_the_host": "P4/nmm", "series": ["Local modes of an interstitial H paired with another defect, in litharge-type SnO", "Local modes of Y_Sn–H_i in litharge-type SnO, by charge", "Local modes of Y_Sn–H_i(0) across hosts"], "method": "Every value is calculated by DFT, and not measured, in the plane-wave PAW program VASP 6.6.1, and is in the meta-GGA r²SCAN unless it's under another method's name. The cell has 72 sites, on the lattice of r²SCAN in our DFT code, with one mean-value k-point, a cutoff of 500 eV and the PAW files H_GW, O_GW_new, Sn_d and Y_sv. Each run began with a rough one in PBEsol. The form and spin that it starts from were the lowest at this charge in HSE06, in a search of many sites, shapes and spins in our DFT code, on an earlier build, in which this charge is stable for some Fermi levels. That leaves out states whose carrier spreads into the host's bands. Such a search misses a lower form in about 4% of cases. r²SCAN relaxed that start, and moved the light atom (H#1) by ±0.02 Å along three axes. The other force constants began as the perfect supercell's in r²SCAN, with guessed springs for new bonds. Those that a local mode needs were then calculated, by further moves along it, until at least 95% of it lay along calculated moves. That analysis is by our own code. To compare methods, the screened hybrid HSE06 and the GGAs PBEsol and RPBE were each set to relax the defect in that cell, and to move it there along the highest of those modes, up to three (only the highest of a degenerate set), allowing for a small change in their shape. All keep that one lattice. Each method's own would change its values. A stretch's anharmonic levels solve Schrödinger's equation on r²SCAN's curve along that mode alone. That leaves out its coupling to bends, rotation and the neighbours' own motion, which matters most for H between two atoms or in a strong hydrogen bond. There is no dispersion term, spin–orbit coupling, temperature or zero-point expansion of the lattice.", "lab_check": "For modes of H, r²SCAN passed a check against 43 measured lines, mostly stretches, in Si, Ge, III–V and II–VI compounds and oxides. Taking the anharmonic fundamental where one is given, it was 3.3% off on average and 12% at worst, and its changes between defects in one host were 15% off, with the right sign in all 61 that were over 3%. Ten of those stretches have only a harmonic value, which was 5% too high on average. With the same anharmonic shifts, HSE06 was about 4% off (mostly too high), PBEsol 6% (mostly too low) and RPBE 3%. Over both H and heavier atoms, 45 isotope shifts were 4.6% off. Most of the measured lines were read in abstracts, reviews and tables, and no mode in a gap of the host's bands was among them.", "known_error": "In 95 defects in oxides, nitrides and other crystals with wide gaps, a cell of about twice this size changed local modes by 0.5% on average and 2.6% at most, but for one that relaxed otherwise. A 2×2×2 k-mesh changed those of about 120 defects by 0.2% on average and 3% at most. Harder PAW files at 950 eV changed 115 defects' modes by 0.5% on average and 7% at most. Moving every atom changed three defects' by at most 0.2%. A mode near a band's edge can count as local in one cell and not in another, and one can be missed if it's weakly localised, above all in a gap, or if it lies mostly on a displaced neighbour. Under 1,000 cm⁻¹ HSE06's values, which come from its forces, are now and then rough. ", "definitions": "A local mode here lies outside the perfect crystal's phonon bands (over 1% above their top, or in a gap and 2.5% clear of them), and has at least 30% of its kinetic energy on the light atoms and their neighbours. The defect's other atoms may have modes of their own, which are given apart, and only where they were calculated and lie over 2% above the bands. The point group is that of the atoms within about 3 Å of the defect, to 0.05 Å. Modes that it makes degenerate are given as one, at their mean, since the cell's shape and its k-points can split them, and can lower the point group too. Wavenumbers are harmonic unless they're called anharmonic, and are for each element's commonest isotope. Whether a mode shows in infrared absorption or Raman scattering isn't calculated. A light atom's force constants and own wavenumbers are with every other atom held, along its three principal axes, and aren't lines of a spectrum. Its quartiles are those of the wavenumbers among which its kinetic energy along that axis is shared once all atoms move. Inside the host's bands these are rough, since they rest mostly on the perfect crystal's force constants, and are no sharp lines. A small v is a vacancy.", "notes": ["The perfect host's force constants were calculated with the PAW file Sn_d_GW in place of Sn_d."], "structure_in_r²SCAN": {"shape": "One Y lies on a 4-fold site of Sn, with 1 H at 2.06 Å and 4 O at 2.22 to 2.23 Å. One H lies between the sites, with 1 Y at 2.06 Å, 4 O at 2.69 to 2.70 Å and 5 Sn at 2.69 to 3.04 Å. Those two atoms are 2.06 Å apart.", "point_group": "C4v", "atoms_Å": {"H#1": "0.000 0.000 0.000", "Y#2": "0.010 0.002 2.061"}, "largest_force_left_eV/Å": 0.004}, "electrons_in_r²SCAN": {"net_spin_μB": 0, "least_gap_within_one_spin_at_the_k_point_eV": 0.97, "energies_of_other_net_spins_above_it_unrelaxed_eV": {"2 μB": 0.93}}, "top_of_the_host's_phonon_bands_in_r²SCAN": "535 cm⁻¹, from the force constants of a perfect cell of 120 sites. Those lack the long-range field of the longest longitudinal optical waves, which may lie higher, or in a gap. Without that field a gap among the optical bands can also close, and a mode in it then isn't listed.", "local_modes": [{"r²SCAN_wavenumber_cm⁻¹": 1367, "degeneracy": 1, "lies": "156% above the host's phonon bands", "motion": "It mainly stretches Y#2–H#1.", "shares_of_its_kinetic_energy": {"H#1": 0.99}, "moves_for_a_longest_of_1": {"H#1": "-0.01 0.00 -1.00"}, "changes_of_bonds_with_those_moves": {"H#1–Y#2": 1.01}, "direction_of_H#1's_move": "0° from the c axis", "isotopes_in_r²SCAN": [{"change": "D in place of H at H#1", "wavenumber_cm⁻¹": 973, "shift_cm⁻¹": -393.7, "ratio_of_H's_to_D's": 1.405}], "anharmonic_in_r²SCAN": {"fundamental_cm⁻¹": 1354, "change_from_the_harmonic_%": -0.9, "first_overtone_cm⁻¹": 2696, "fundamental_with_D_cm⁻¹": 967, "ratio_of_H's_to_D's": 1.401, "change_in_Y#2–H#1_in_Å_and_energy_in_eV": ["-0.399 0.819", "-0.200 0.166", "0.000 0.000", "0.200 0.117", "0.399 0.405", "0.599 0.806"]}, "by_method_cm⁻¹": {"r²SCAN": 1367, "HSE06": 1359, "PBEsol": 1295, "RPBE": 1338, "r²SCAN on a shifted 2×2×2 k-mesh": 1365}, "methods'_range_as_%_of_their_mean": 5.4}, {"r²SCAN_wavenumber_cm⁻¹": 606, "degeneracy": 2, "split_in_this_cell_into_cm⁻¹": [610, 602], "lies": "13% above the host's phonon bands", "motion": "H#1 moves across its bond to Y#2: a bend, or wag.", "shares_of_its_kinetic_energy": {"H#1": 0.72}, "isotopes_in_r²SCAN": [{"change": "D in place of H at H#1", "no_value": "It then mixes with other modes, or no longer counts as local."}], "by_method_cm⁻¹": {"r²SCAN": 610, "HSE06": 627, "PBEsol": 585, "RPBE": 587, "r²SCAN on a shifted 2×2×2 k-mesh": 608}, "methods'_range_as_%_of_their_mean": 7.0}], "light_atoms_in_r²SCAN": [{"atom": "H#1", "neighbours_Å": {"Y#2": 2.061}, "principal_axes": [{"axis": "0.01 0.00 1.00", "force_constant_eV/Å²": 6.84, "own_wavenumber_cm⁻¹": 1359, "quartiles_cm⁻¹": [1370, 1370, 1370]}, {"axis": "0.96 0.28 -0.01", "force_constant_eV/Å²": 1.15, "own_wavenumber_cm⁻¹": 558, "quartiles_cm⁻¹": [480, 610, 610]}, {"axis": "-0.28 0.96 0.00", "force_constant_eV/Å²": 1.12, "own_wavenumber_cm⁻¹": 549, "quartiles_cm⁻¹": [480, 600, 600]}], "harmonic_zero_point_energy_saved_by_D_meV": 44}], "bonds_by_method_Å": {"H#1–Y#2": {"r²SCAN": 2.061, "HSE06": 2.062, "PBEsol": 2.082, "RPBE": 2.064, "r²SCAN on a shifted 2×2×2 k-mesh": 2.06}}, "host_crystal": {"primitive_cell_Å": ["3.8079 0.0000 0.0000", "0.0000 3.8079 0.0000", "0.0000 0.0000 4.9387"], "supercell_matrices": {"72 sites": [[-1, 1, -2], [3, 0, 0], [-1, -3, 0]]}}, "run_times": ["r²SCAN relaxation, force constants and local modes, in VASP, in the small cell (73 atoms): 4,257 s on 16 vCPUs (Intel Xeon).", "HSE06 relaxation and displacements, in VASP, in the small cell (73 atoms): 4,097 s on 32 vCPUs (Intel Xeon).", "PBEsol relaxation and displacements, in VASP, in the small cell (73 atoms): 770 s on 16 vCPUs (AMD EPYC).", "RPBE relaxation and displacements, in VASP, in the small cell (73 atoms): 698 s on 16 vCPUs (Intel Xeon).", "r²SCAN relaxation and displacements, in VASP, in the small cell, on a 2×2×2 k-mesh (73 atoms): 1,786 s on 32 vCPUs (AMD EPYC).", "r²SCAN single point at another spin, in VASP, in the small cell (73 atoms): 565 s on 16 vCPUs (AMD EPYC)."]}